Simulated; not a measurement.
{"formula": "Th2CoAu", "space_group": "P2_1/m", "property": "Bader charges", "method": {"name": "r²SCAN, with Bader's analysis of the density", "program": "our DFT code", "known_error": "In our tests on over 100 crystals, our DFT code's and VASP's mean charges of an element differed by 0.01 e in the median, and by about 0.3 e at most, in perchlorates, where our DFT code's match a calculation with all the electrons."}, "notes": ["Sites are numbered by element in the order of the structure's list, and are given only where an element's atoms differ by 0.05 e or more.", "A Bader charge is not an oxidation state: in a salt it's usually smaller, and in an alloy it also counts how the atoms share the space.", "Our own script averages the atoms' charges, and gives any maximum of the density on a bond between two like atoms of a non-metal or metalloid to those atoms.", "Electrons between the atoms, as in an electride, count as an atom's unless the density has a maximum there.", "The values leave out spin–orbit coupling."], "structure": {"cell": {"a": 5.913, "b": 4.241, "c": 8.103, "beta": 110.67}, "sites": [["Th", "2e", 0.2155, 0.25, 0.1601], ["Th", "2e", 0.249, 0.25, 0.7234], ["Co", "2e", 0.6908, 0.25, 0.039], ["Au", "2e", 0.688, 0.25, 0.5389]], "relaxed_in": "r²SCAN", "starting_structure": "a guess, made by putting other elements into another crystal's structure, and relaxing or resizing it with learned potentials"}, "values": {"mean_charges_e": {"Th": 1.43, "Co": -1.45, "Au": -1.4}, "charges_of_unlike_sites_e": {"Th1": 1.37, "Th2": 1.48}, "mean_basin_volumes_Å3": {"Th": 23.8, "Co": 19.9, "Au": 27.6}}, "ground_state": {"method": "r²SCAN", "program": "our DFT code", "energy_above_hull_meV_per_atom": 0, "magnetic_order": "none"}, "run_times": {"this_property": ["Our DFT code, r²SCAN single point with Bader charges (8 atoms, 540 k-points): 24 s on 16 vCPUs (Intel Xeon)."]}}